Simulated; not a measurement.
{"material": "P6₃/mmc Dy(10-10) on Fddd Ag₂SO₄(111)", "family": "metals on semiconductors and insulators", "design": {"substrate": "Ag2SO4", "film": "Dy", "fit": 1}, "method": "One abrupt interface between two stoichiometric slabs in vacuum, at 0 K, with the film strained to the substrate. Indices are on the axes of each space group's standard setting. Each crystal was relaxed beforehand in r²SCAN+rVV10 in VASP. The learned potential PET-MAD ranked its faces and endings, and with D3 chose the arrangement, and but for magnetic metals and some other magnets set the film's thinning and inner displacements and each slab's far face, which DFT holds as they are. r²SCAN+rVV10 in our DFT code (PAW, 480 eV, dipole correction) relaxed up to 6 Å on each side of the interface, and the same atoms of each slab alone, for up to three pairs of endings. The values are those of the pair with the highest work of separation less the cost of its two cuts, which is the potential's less what the bare slabs gain in DFT. Band edges are those of the unstrained bulk crystals in HSE06, plus any spin–orbit shift from r²SCAN in VASP, lined up by the atoms' potentials in each slab's middle, and followed to the interface along any field there.", "check_against_measurements": {"summary": "The barriers were compared with published measurements on 249 pairs, whatever face was measured and with a pair's two barriers related by its measured gap, and were 0.45 eV off for electrons and 0.53 for holes (root mean square), with the largest misses on wide gaps. Their differences between two substrates under one metal beat predicting none, though for electrons only narrowly without the gaps of over 5 eV, but those between two metals on one substrate didn't: they were 0.44 eV off against 0.38, though 70% of those measured at 0.2 eV or more had the right sign. The works were compared with those of 62 pairs, mostly from liquid drops on ceramics or glass and then raised by 28% (the median by which the solid metals' calculated surface energies exceed their liquids' measured surface tensions), and were 0.76 J/m² too high on average, most of all on nitrides, SiC and diamond, and their differences were worse than predicting none (1.04 against 0.54 J/m²). The dipole is unchecked. Where two metals' barriers were calculated to differ by 0.65 eV or more, the measured difference was typically a third of that, so a ranking of metals is the calculation's, and may not hold in real contacts. The 25 electron barriers that were calculated at 0.6 eV or less, with 1.5 eV or more for holes, were 0.5 eV too low on average. About a fifth of the library was added after this comparison: most of its magnets, ordered alloys and semimetals, every crystal of over 24 atoms, and those with Pr, Nd or a noble gas. Eleven electron barriers with those metals, seven of them Cr's, were then 0.77 eV off, or 0.43 without Cr on BN, which was 2.2 eV too low. Three more were stopped unfinished.", "properties": {"electron barrier": {"bar": "missed, with an error in a change of substrate of 0.63 eV, against a bar of 0.40 and 1.31 for predicting no change", "least_change_taken_as_resolved": "0.65 eV"}, "hole barrier": {"bar": "missed, with an error in a change of substrate of 0.80 eV, against a bar of 0.40 and 1.71 for predicting no change", "least_change_taken_as_resolved": "0.8 eV"}}, "failed": {"a barrier's change between two metals on one substrate": "an error of 0.44 eV, against a bar of 0.40 and 0.38 for predicting no change", "work of separation": "an error in a change of 1.04 J/m², against a bar of 0.45 and 0.54 for predicting no change"}}, "known_limit": "Against measurements of liquid metals on crystals with a gap, this method's works of separation did worse than predicting no change. They are those of ideal, clean faces, and can be many times the measured ones, above all on diamond, SiC and nitrides. Where our DFT code holds a lanthanide's 4f shell in the core, it uses pslibrary's PAW files with an added f projector. That projector was set by agreement with VASP, so a repeat in VASP isn't wholly independent. Our DFT code often warns that a k-mesh, which is shifted off Γ, lacks the crystal's symmetry. For 107 bulk crystals with that warning, the HSE06 gaps were within 0.1 eV of VASP's. Its effect on the slabs is untested.", "warnings": ["The 4f electrons of Dy are held in the core, as for a trivalent atom, by pslibrary's PAW files with an added f projector that was set by agreement with VASP.", "Nothing tests how far the two crystals would react in time, or whether this interface could be grown. Other faces, endings or oxygen contents can give very different values."], "caution": "Some of these results are doubtful; see the notes after them.", "substrate": {"formula": "Ag2SO4", "space_group": "Fddd", "lattice_lengths_A": [5.774, 10.155, 12.617], "face": "(111)", "cells_in_the_ending": 1, "outer_planes_before_relaxing": "Ag, O₂ at 0.8 Å, AgO₂ at 1.3 Å, S at 1.5 Å", "on_the_relaxed_bare_face": "each element's outermost atom lies at a depth of 0.0 Å for O, 0.0 Å for Ag and 0.9 Å for S", "hse06_gap_eV": 3.16, "r2scan_rvv10_gap_without_spin_orbit_coupling_eV": 1.77, "spin_orbit_coupling_included": true, "bare_ionisation_energy_eV": 6.61, "bare_electron_affinity_eV": 3.45}, "film": {"formula": "Dy", "space_group": "P6_3/mmc", "lattice_lengths_A": [3.62, 3.62, 5.563], "face": "(10-10)", "cells_in_the_ending": 1, "outer_planes_before_relaxing": "Dy, Dy at 1.0 Å", "note": "The lattice lengths are the unstrained crystal's, and the bare levels the strained film's.", "bare_work_function_eV": 3.47}, "fit": "6 cells of Dy(10-10) on 3 of Ag₂SO₄(111), with [1-210] along [10-1], in 119.0 Å² and 216 atoms; the film is strained by +2.8% and −4.2% in the plane and +0.4% along its normal", "values": {"electron_barrier_eV": 0.67, "hole_barrier_eV": 2.49, "work_of_separation_J_per_m2": 3.27, "shortest_distance_across_A": 2.22, "interface_dipole_eV": -0.65}, "standard_errors": {}, "definitions": {"electron_barrier_eV": "The substrate's conduction edge less the Fermi level.", "hole_barrier_eV": "The Fermi level less the substrate's valence edge.", "work_of_separation_J_per_m2": "The energy to part the interface into two relaxed slabs, with the film still strained.", "shortest_distance_across_A": "The shortest distance between an atom of the substrate and one of the film.", "interface_dipole_eV": "How far joining raises the film's levels against the substrate's, from where a common vacuum level puts them."}, "search": ["the learned potential PET-MAD, with D3's dispersion, relaxed 32 placings, and has a work of separation of 3.19 J/m² for this one", "Ag₂SO₄ ends, before relaxing and in one cell of its face, in Ag, O₂ at 0.8 Å, AgO₂ at 1.3 Å, S at 1.5 Å", "Dy ends, before relaxing and in one cell of its face, in Dy, Dy at 1.0 Å", "the potential has no spin, and was given Y in place of Dy"], "other_endings": [], "bonding": "shortest distance across 2.22 Å (Dy–O, the film's atom first); contacts within 1.17 times their covalent radii and 0.7 Å of both atoms' shortest: Dy–O 13.4 per nm² at 2.22–2.45 Å, Dy–Ag 15.1 per nm² at 2.83–3.12 Å, Dy–S 0.8 per nm² at 3.04 Å", "structure": {"cell_A": [[1.427, 6.789, 0.0], [-16.096, 6.789, 0.0], [0.0, 0.0, 43.2]], "symbols": "Ag O O Ag O O S S O O Ag O O Ag Ag O O Ag O O S S O O Ag O O Ag Ag O O Ag O O S S O O Ag O O Ag Ag O O Ag O O S S O O Ag O O Ag Ag O O Ag O O S S O O Ag O O Ag Ag O O Ag O O S S O O Ag O O Ag Ag O O Ag O O S S O O Ag O O Ag Ag O O Ag O O S S O O Ag O O Ag Ag O O Ag O O S S O O Ag O O Ag Ag O O Ag O O S S O O Ag O O Ag Ag O O Ag O O S S O O Ag O O Ag Ag O O Ag O O S S O O Ag O O Ag Dy Dy Dy Dy Dy Dy Dy Dy Dy Dy Dy Dy Dy Dy Dy Dy Dy Dy Dy Dy Dy Dy Dy Dy Dy Dy Dy Dy Dy Dy Dy Dy Dy Dy Dy Dy Dy Dy Dy Dy Dy Dy Dy Dy Dy Dy Dy Dy", "substrate_atoms": 168, "positions_from_the_learned_potential_A": [[-8.63, 8.9, 6.78], [-6.4, 9.47, 6.98], [-4.68, 7.76, 6.73], [-7.16, 4.85, 7.62], [-9.22, 11.03, 7.66], [-6.82, 7.22, 7.73], [-5.76, 8.26, 7.59], [-10.14, 4.61, 9.0], [-9.05, 5.6, 8.89], [-5.22, 8.61, 8.94], [-8.57, 7.84, 9.4], [-5.43, 5.17, 9.8], [-8.18, 10.19, 9.71], [-7.25, 3.87, 10.4], [-5.92, 7.26, 10.83], [-9.23, 7.87, 11.68], [-7.72, 5.96, 11.85], [-8.79, 10.16, 12.13], [-6.31, 9.2, 12.21], [-10.07, 5.73, 12.41], [-8.89, 6.64, 12.45], [-5.97, 9.57, 13.61], [-6.23, 3.69, 13.65], [-8.56, 7.01, 13.84], [-6.08, 6.05, 13.93], [-7.15, 10.26, 14.21], [-5.64, 8.35, 14.37], [-9.0, 8.98, 15.1], [-8.72, 5.38, 15.62], [-6.24, 6.01, 16.35], [-9.15, 10.89, 16.51], [-5.8, 8.31, 16.79], [-9.17, 7.35, 16.88], [-7.08, 3.88, 17.08], [-5.91, 4.79, 17.11], [-8.83, 7.72, 18.28], [-7.66, 8.63, 18.31], [-5.57, 5.15, 18.51], [-8.93, 4.19, 18.6], [-4.16, 8.4, 18.88], [-8.49, 6.5, 19.06], [-5.99, 7.23, 19.67], [-5.6, 3.61, 20.31], [-9.02, 4.34, 21.14], [-6.0, 9.31, 21.32], [-9.34, 6.86, 21.22], [-6.95, 6.51, 21.68], [-8.36, 8.96, 21.84], [-7.23, 9.91, 21.87], [-6.16, 6.47, 22.89], [-4.74, 6.75, 22.67], [-6.97, 10.25, 23.32], [-3.57, 8.43, 24.55], [-6.67, 7.45, 23.94], [-6.36, 5.14, 23.58], [-9.75, 6.12, 24.69], [-4.21, 2.11, 6.78], [-1.98, 2.68, 6.98], [-0.26, 0.97, 6.73], [-1.32, 4.85, 7.62], [-4.8, 4.24, 7.66], [-0.98, 7.22, 7.73], [-1.34, 1.47, 7.59], [-4.3, 4.61, 9.0], [-3.21, 5.6, 8.89], [-0.8, 1.82, 8.94], [-2.73, 7.84, 9.4], [0.41, 5.17, 9.8], [-3.76, 3.4, 9.71], [-1.41, 3.87, 10.4], [-0.08, 7.26, 10.83], [-3.39, 7.87, 11.68], [-1.88, 5.96, 11.85], [-4.37, 3.37, 12.13], [-1.9, 2.42, 12.21], [-4.22, 5.73, 12.41], [-3.05, 6.64, 12.45], [-1.56, 2.78, 13.61], [-0.39, 3.69, 13.65], [-2.72, 7.01, 13.84], [-0.24, 6.05, 13.93], [-2.73, 3.47, 14.21], [-1.22, 1.56, 14.37], [-4.59, 2.19, 15.1], [-2.88, 5.38, 15.62], [-0.4, 6.01, 16.35], [-4.74, 4.1, 16.51], [-1.39, 1.52, 16.79], [-3.32, 7.35, 16.88], [-1.24, 3.88, 17.08], [-0.07, 4.79, 17.11], [-2.99, 7.72, 18.28], [-3.24, 1.84, 18.31], [0.27, 5.15, 18.51], [-3.09, 4.19, 18.6], [0.26, 1.61, 18.88], [-2.62, 6.49, 19.06], [-0.14, 7.26, 19.63], [0.44, 3.55, 20.34], [-2.93, 4.33, 22.78], [-1.82, 2.77, 21.28], [-3.7, 5.66, 20.9], [-1.24, 6.26, 21.45], [-3.94, 2.16, 22.31], [-2.69, 2.87, 22.44], [-0.37, 6.03, 22.59], [0.9, 6.74, 22.49], [-1.93, 2.41, 23.71], [-15.43, 7.6, 24.54], [-1.11, 6.46, 23.87], [-0.14, 4.58, 22.84], [-4.4, 4.66, 24.74], [-14.47, 8.9, 6.78], [-12.24, 9.47, 6.98], [-10.52, 7.76, 6.73], [-11.57, 11.64, 7.62], [-15.06, 11.03, 7.66], [-12.66, 7.22, 7.73], [-11.6, 8.26, 7.59], [-14.56, 11.4, 9.0], [-13.46, 12.39, 8.89], [-11.06, 8.61, 8.94], [-14.42, 7.84, 9.4], [-11.27, 5.17, 9.8], [-14.02, 10.19, 9.71], [-11.67, 10.66, 10.4], [-11.77, 7.26, 10.83], [-15.07, 7.87, 11.68], [-13.56, 5.96, 11.85], [-14.63, 10.16, 12.13], [-12.15, 9.2, 12.21], [-14.48, 12.52, 12.41], [-14.74, 6.64, 12.45], [-11.81, 9.57, 13.61], [-10.64, 10.48, 13.65], [-14.4, 7.01, 13.84], [-11.92, 6.05, 13.93], [-12.99, 10.26, 14.21], [-11.48, 8.35, 14.37], [-14.84, 8.98, 15.1], [-13.14, 12.17, 15.62], [-12.09, 6.01, 16.35], [-14.99, 10.89, 16.51], [-11.64, 8.31, 16.79], [-15.01, 7.35, 16.88], [-11.49, 10.67, 17.08], [-10.32, 11.58, 17.11], [-14.67, 7.72, 18.28], [-13.5, 8.63, 18.31], [-11.41, 5.15, 18.51], [-13.35, 10.98, 18.6], [-10.0, 8.4, 18.88], [-14.3, 6.5, 19.06], [-11.86, 7.13, 19.68], [-9.97, 10.26, 20.25], [-13.21, 10.47, 22.8], [-12.04, 8.91, 21.33], [-13.81, 12.36, 21.0], [-12.83, 5.47, 21.32], [-14.23, 8.31, 22.2], [-12.99, 9.01, 22.44], [-12.14, 5.36, 22.6], [-10.96, 6.22, 22.67], [-12.31, 8.49, 23.74], [-9.23, 8.91, 24.41], [-13.05, 5.78, 23.76], [-10.41, 10.72, 22.91], [-14.71, 10.8, 24.64], [-4.22, 5.15, 36.47], [-7.37, 4.02, 35.34], [-4.57, 3.45, 33.36], [-7.01, 5.72, 32.24], [-4.25, 5.11, 30.17], [-6.6, 7.47, 28.94], [-4.7, 3.24, 27.14], [-6.98, 5.87, 25.78], [-14.71, 10.81, 36.47], [-1.77, 2.89, 35.34], [-15.06, 9.11, 33.36], [-1.41, 4.59, 32.24], [-14.7, 10.84, 30.18], [-1.04, 6.23, 28.9], [-15.11, 9.21, 27.03], [-1.52, 4.43, 24.89], [-3.51, 8.54, 36.47], [-6.66, 7.41, 35.34], [-3.85, 6.85, 33.36], [-6.3, 9.11, 32.24], [-3.48, 8.48, 30.19], [-7.44, 4.04, 28.94], [-3.83, 6.65, 27.0], [-6.38, 9.3, 25.23], [-15.43, 7.41, 36.47], [-1.06, 6.28, 35.34], [-14.35, 12.51, 33.36], [-2.12, 1.19, 32.24], [-15.42, 7.44, 30.13], [-1.8, 2.88, 28.92], [-14.3, 12.55, 26.96], [-2.16, 1.11, 25.62], [-9.82, 6.28, 36.47], [-11.55, 11.94, 35.34], [-10.17, 4.59, 33.36], [-12.62, 6.85, 32.24], [-9.82, 6.29, 30.15], [-12.26, 8.63, 28.94], [-10.24, 4.45, 27.01], [-12.58, 7.11, 25.56], [-9.11, 9.68, 36.47], [-12.26, 8.54, 35.34], [-9.46, 7.98, 33.36], [-11.9, 10.24, 32.24], [-9.12, 9.69, 30.2], [-11.53, 12.0, 28.88], [-9.48, 7.9, 27.11], [-11.79, 10.47, 24.86]], "relaxed_positions_A": [[-8.63, 8.9, 6.78], [-6.4, 9.47, 6.98], [-4.68, 7.76, 6.73], [-7.16, 4.85, 7.62], [-9.22, 11.03, 7.66], [-6.82, 7.22, 7.73], [-5.76, 8.26, 7.59], [-10.14, 4.61, 9.0], [-9.05, 5.6, 8.89], [-5.22, 8.61, 8.94], [-8.57, 7.84, 9.4], [-5.43, 5.17, 9.8], [-8.18, 10.19, 9.71], [-7.25, 3.87, 10.4], [-5.92, 7.26, 10.83], [-9.23, 7.87, 11.68], [-7.72, 5.96, 11.85], [-8.79, 10.16, 12.13], [-6.31, 9.2, 12.21], [-10.07, 5.73, 12.41], [-8.89, 6.64, 12.45], [-5.97, 9.57, 13.61], [-6.23, 3.69, 13.65], [-8.56, 7.01, 13.84], [-6.08, 6.05, 13.93], [-7.15, 10.26, 14.21], [-5.64, 8.35, 14.37], [-9.0, 8.98, 15.1], [-8.72, 5.38, 15.62], [-6.24, 6.01, 16.35], [-9.15, 10.89, 16.51], [-5.8, 8.31, 16.79], [-9.17, 7.35, 16.88], [-7.08, 3.88, 17.08], [-5.91, 4.79, 17.11], [-8.83, 7.72, 18.28], [-7.66, 8.63, 18.31], [-5.57, 5.15, 18.51], [-8.93, 4.19, 18.6], [-4.16, 8.4, 18.88], [-8.5, 6.5, 19.05], [-5.97, 7.15, 19.72], [-5.38, 3.51, 20.4], [-8.99, 4.35, 21.08], [-6.0, 9.27, 21.18], [-9.34, 6.81, 21.26], [-6.98, 6.48, 21.74], [-8.4, 8.95, 21.57], [-7.24, 9.86, 21.72], [-6.2, 6.4, 22.95], [-4.77, 6.66, 22.74], [-7.04, 10.08, 23.21], [-3.49, 8.39, 24.57], [-6.69, 7.38, 24.02], [-6.44, 5.09, 23.64], [-9.68, 6.45, 24.71], [-4.21, 2.11, 6.78], [-1.98, 2.68, 6.98], [-0.26, 0.97, 6.73], [-1.32, 4.85, 7.62], [-4.8, 4.24, 7.66], [-0.98, 7.22, 7.73], [-1.34, 1.47, 7.59], [-4.3, 4.61, 9.0], [-3.21, 5.6, 8.89], [-0.8, 1.82, 8.94], [-2.73, 7.84, 9.4], [0.41, 5.17, 9.8], [-3.76, 3.4, 9.71], [-1.41, 3.87, 10.4], [-0.08, 7.26, 10.83], [-3.39, 7.87, 11.68], [-1.88, 5.96, 11.85], [-4.37, 3.37, 12.13], [-1.9, 2.42, 12.21], [-4.22, 5.73, 12.41], [-3.05, 6.64, 12.45], [-1.56, 2.78, 13.61], [-0.39, 3.69, 13.65], [-2.72, 7.01, 13.84], [-0.24, 6.05, 13.93], [-2.73, 3.47, 14.21], [-1.22, 1.56, 14.37], [-4.59, 2.19, 15.1], [-2.88, 5.38, 15.62], [-0.4, 6.01, 16.35], [-4.74, 4.1, 16.51], [-1.39, 1.52, 16.79], [-3.32, 7.35, 16.88], [-1.24, 3.88, 17.08], [-0.07, 4.79, 17.11], [-2.99, 7.72, 18.28], [-3.24, 1.84, 18.31], [0.27, 5.15, 18.51], [-3.09, 4.19, 18.6], [0.26, 1.61, 18.88], [-2.61, 6.5, 19.04], [-0.13, 7.21, 19.67], [0.51, 3.48, 20.4], [-2.88, 4.27, 22.85], [-1.76, 2.65, 21.36], [-3.67, 5.62, 20.94], [-1.23, 6.27, 21.52], [-3.9, 2.1, 22.39], [-2.63, 2.81, 22.51], [-0.36, 6.02, 22.65], [0.91, 6.73, 22.57], [-1.9, 2.37, 23.81], [-15.4, 7.6, 24.55], [-1.09, 6.45, 23.94], [-0.16, 4.56, 22.9], [-4.38, 4.72, 24.75], [-14.47, 8.9, 6.78], [-12.24, 9.47, 6.98], [-10.52, 7.76, 6.73], [-11.57, 11.64, 7.62], [-15.06, 11.03, 7.66], [-12.66, 7.22, 7.73], [-11.6, 8.26, 7.59], [-14.56, 11.4, 9.0], [-13.46, 12.39, 8.89], [-11.06, 8.61, 8.94], [-14.42, 7.84, 9.4], [-11.27, 5.17, 9.8], [-14.02, 10.19, 9.71], [-11.67, 10.66, 10.4], [-11.77, 7.26, 10.83], [-15.07, 7.87, 11.68], [-13.56, 5.96, 11.85], [-14.63, 10.16, 12.13], [-12.15, 9.2, 12.21], [-14.48, 12.52, 12.41], [-14.74, 6.64, 12.45], [-11.81, 9.57, 13.61], [-10.64, 10.48, 13.65], [-14.4, 7.01, 13.84], [-11.92, 6.05, 13.93], [-12.99, 10.26, 14.21], [-11.48, 8.35, 14.37], [-14.84, 8.98, 15.1], [-13.14, 12.17, 15.62], [-12.09, 6.01, 16.35], [-14.99, 10.89, 16.51], [-11.64, 8.31, 16.79], [-15.01, 7.35, 16.88], [-11.49, 10.67, 17.08], [-10.32, 11.58, 17.11], [-14.67, 7.72, 18.28], [-13.5, 8.63, 18.31], [-11.41, 5.15, 18.51], [-13.35, 10.98, 18.6], [-10.0, 8.4, 18.88], [-14.29, 6.5, 19.04], [-11.89, 7.13, 19.7], [-10.11, 10.28, 20.28], [-13.16, 10.39, 22.83], [-12.0, 8.79, 21.4], [-13.83, 12.27, 21.01], [-12.82, 5.52, 21.4], [-14.2, 8.23, 22.3], [-12.95, 8.93, 22.5], [-12.12, 5.34, 22.67], [-10.92, 6.17, 22.73], [-12.28, 8.45, 23.82], [-9.13, 9.4, 24.6], [-13.01, 5.72, 23.85], [-10.41, 10.69, 22.93], [-14.75, 10.69, 24.66], [-4.22, 5.15, 36.37], [-7.37, 4.02, 35.23], [-4.57, 3.45, 33.26], [-7.01, 5.72, 32.13], [-4.26, 5.1, 30.12], [-6.57, 7.49, 28.91], [-4.67, 3.27, 27.16], [-6.98, 5.88, 25.84], [-14.71, 10.81, 36.37], [-1.77, 2.89, 35.23], [-15.06, 9.11, 33.26], [-1.41, 4.58, 32.13], [-14.68, 10.8, 30.17], [-1.0, 6.17, 28.88], [-15.14, 9.18, 27.1], [-1.54, 4.4, 24.89], [-3.5, 8.54, 36.37], [-6.66, 7.41, 35.23], [-3.85, 6.85, 33.26], [-6.3, 9.11, 32.13], [-3.45, 8.46, 30.14], [-7.45, 4.03, 28.9], [-3.8, 6.66, 27.05], [-6.26, 9.3, 25.13], [-15.42, 7.41, 36.37], [-1.06, 6.28, 35.23], [-14.35, 12.51, 33.26], [-2.12, 1.19, 32.13], [-15.43, 7.4, 30.05], [-1.82, 2.87, 28.9], [-14.28, 12.48, 27.0], [-2.11, 1.06, 25.7], [-9.82, 6.28, 36.37], [-11.55, 11.94, 35.23], [-10.17, 4.58, 33.26], [-12.62, 6.85, 32.13], [-9.81, 6.31, 30.05], [-12.29, 8.63, 28.91], [-10.18, 4.58, 26.99], [-12.61, 7.09, 25.66], [-9.11, 9.68, 36.37], [-12.26, 8.54, 35.23], [-9.46, 7.98, 33.26], [-11.9, 10.24, 32.13], [-9.13, 9.72, 30.17], [-11.51, 11.96, 28.8], [-9.43, 8.05, 27.15], [-11.86, 10.45, 24.88]], "largest_force_eV_per_A": 0.063}, "notes_on_the_results": {"warnings": ["The joined cell has rearranged, moving an atom of Ag in Ag₂SO₄ by 2.2 Å, and another search could end elsewhere.", "The crystals have begun to react or mix, and the values include that. These atoms have lost at least half of their shortest bonds to their own crystal, and are bonded to the other: 5 Ag of Ag₂SO₄ (from O to Dy)."]}, "run_times": ["structure search with the learned potential PET-MAD and D3 (216 atoms): 949 s on 16 vCPUs (AMD EPYC).", "r²SCAN+rVV10 potentials and edges of a bulk crystal in our DFT code (14 atoms): 7 s on 16 vCPUs (AMD EPYC).", "HSE06 band edges of a bulk crystal in our DFT code (14 atoms): 24 s on 16 vCPUs (AMD EPYC).", "r²SCAN+rVV10 relaxation of a slab in our DFT code, 3 runs (48 to 216 atoms): 46 to 1,719 s each on 16 vCPUs (AMD EPYC).", "r²SCAN+rVV10 single point of a slab in our DFT code (216 atoms): 310 s on 60 vCPUs (AMD EPYC).", "r²SCAN+rVV10 single point of a slab in our DFT code, 2 runs (48 to 168 atoms): 39 to 187 s each on 16 vCPUs (AMD EPYC)."]}